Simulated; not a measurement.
{"material": "P6₃mc MoN(11-20) on Fm-3m Li₂O(111)", "family": "metals on semiconductors and insulators", "design": {"substrate": "Li2O", "film": "MoN", "fit": 1}, "method": "One abrupt interface between two stoichiometric slabs in vacuum, at 0 K, with the film strained to the substrate. Indices are on the axes of each space group's standard setting. Each crystal was relaxed beforehand in r²SCAN+rVV10 in VASP. The learned potential PET-MAD ranked its faces and endings, and with D3 chose the arrangement, and but for magnetic metals and some other magnets set the film's thinning and inner displacements and each slab's far face, which DFT holds as they are. r²SCAN+rVV10 in our DFT code (PAW, 480 eV, dipole correction) relaxed up to 6 Å on each side of the interface, and the same atoms of each slab alone, for up to three pairs of endings. The values are those of the pair with the highest work of separation less the cost of its two cuts, which is the potential's less what the bare slabs gain in DFT. Band edges are those of the unstrained bulk crystals in HSE06, plus any spin–orbit shift from r²SCAN in VASP, lined up by the atoms' potentials in each slab's middle, and followed to the interface along any field there.", "check_against_measurements": {"summary": "The barriers were compared with published measurements on 249 pairs, whatever face was measured and with a pair's two barriers related by its measured gap, and were 0.45 eV off for electrons and 0.53 for holes (root mean square), with the largest misses on wide gaps. Their differences between two substrates under one metal beat predicting none, though for electrons only narrowly without the gaps of over 5 eV, but those between two metals on one substrate didn't: they were 0.44 eV off against 0.38, though 70% of those measured at 0.2 eV or more had the right sign. The works were compared with those of 62 pairs, mostly from liquid drops on ceramics or glass and then raised by 28% (the median by which the solid metals' calculated surface energies exceed their liquids' measured surface tensions), and were 0.76 J/m² too high on average, most of all on nitrides, SiC and diamond, and their differences were worse than predicting none (1.04 against 0.54 J/m²). The dipole is unchecked. Where two metals' barriers were calculated to differ by 0.65 eV or more, the measured difference was typically a third of that, so a ranking of metals is the calculation's, and may not hold in real contacts. The 25 electron barriers that were calculated at 0.6 eV or less, with 1.5 eV or more for holes, were 0.5 eV too low on average. About a fifth of the library was added after this comparison: most of its magnets, ordered alloys and semimetals, every crystal of over 24 atoms, and those with Pr, Nd or a noble gas. Eleven electron barriers with those metals, seven of them Cr's, were then 0.77 eV off, or 0.43 without Cr on BN, which was 2.2 eV too low. Three more were stopped unfinished.", "properties": {"electron barrier": {"bar": "missed, with an error in a change of substrate of 0.63 eV, against a bar of 0.40 and 1.31 for predicting no change", "least_change_taken_as_resolved": "0.65 eV"}, "hole barrier": {"bar": "missed, with an error in a change of substrate of 0.80 eV, against a bar of 0.40 and 1.71 for predicting no change", "least_change_taken_as_resolved": "0.8 eV"}}, "failed": {"a barrier's change between two metals on one substrate": "an error of 0.44 eV, against a bar of 0.40 and 0.38 for predicting no change", "work of separation": "an error in a change of 1.04 J/m², against a bar of 0.45 and 0.54 for predicting no change"}}, "known_limit": "Against measurements of liquid metals on crystals with a gap, this method's works of separation did worse than predicting no change. They are those of ideal, clean faces, and can be many times the measured ones, above all on diamond, SiC and nitrides. Our DFT code often warns that a k-mesh, which is shifted off Γ, lacks the crystal's symmetry. For 107 bulk crystals with that warning, the HSE06 gaps were within 0.1 eV of VASP's. Its effect on the slabs is untested.", "warnings": ["Nothing tests how far the two crystals would react in time, or whether this interface could be grown. Other faces, endings or oxygen contents can give very different values."], "caution": "Some of these results are doubtful; see the notes after them.", "substrate": {"formula": "Li2O", "space_group": "Fm-3m", "lattice_lengths_A": [4.565, 4.565, 4.565], "face": "(111)", "cells_in_the_ending": 1, "outer_planes_before_relaxing": "Li, O at 0.7 Å, Li at 1.3 Å, Li at 2.6 Å", "on_the_relaxed_bare_face": "each element's outermost atom lies at a depth of 0.0 Å for Li and 0.6 Å for O", "hse06_gap_eV": 6.67, "r2scan_rvv10_gap_without_spin_orbit_coupling_eV": 5.72, "spin_orbit_coupling_included": false, "bare_ionisation_energy_eV": 4.97, "bare_electron_affinity_eV": -1.69}, "film": {"formula": "MoN", "space_group": "P6_3mc", "lattice_lengths_A": [5.733, 5.733, 5.637], "face": "(11-20)", "cells_in_the_ending": 1, "outer_planes_before_relaxing": "Mo₄N₄, Mo₄N₄ at 1.4 Å, Mo₄N₄ at 2.9 Å", "on_the_relaxed_bare_face": "each element's outermost atom lies at a depth of 0.0 Å for N and 0.2 Å for Mo", "note": "The lattice lengths are the unstrained crystal's, and the bare levels the strained film's.", "bare_work_function_eV": 4.02}, "fit": "1 cell of MoN(11-20) on 6 of Li₂O(111), with [0001] along [1-21], in 54.1 Å² and 206 atoms; the film is strained by −0.8% and −2.5% in the plane and +2.0% along its normal", "values": {"electron_barrier_eV": 2.76, "hole_barrier_eV": 3.9, "work_of_separation_J_per_m2": 1.47, "shortest_distance_across_A": 1.87, "interface_dipole_eV": 2.95}, "standard_errors": {}, "definitions": {"electron_barrier_eV": "The substrate's conduction edge less the Fermi level.", "hole_barrier_eV": "The Fermi level less the substrate's valence edge.", "work_of_separation_J_per_m2": "The energy to part the interface into two relaxed slabs, with the film still strained.", "shortest_distance_across_A": "The shortest distance between an atom of the substrate and one of the film.", "interface_dipole_eV": "How far joining raises the film's levels against the substrate's, from where a common vacuum level puts them."}, "search": ["the learned potential PET-MAD, with D3's dispersion, relaxed 48 placings of 3 pairs of endings, and has a work of separation of 1.90 J/m² for this one", "Li₂O ends, before relaxing and in one cell of its face, in Li, O at 0.7 Å, Li at 1.3 Å, Li at 2.6 Å", "MoN ends, before relaxing and in one cell of its face, in Mo₄N₄, Mo₄N₄ at 1.4 Å, Mo₄N₄ at 2.9 Å"], "other_endings": ["in the same DFT with MoN ending in Mo₄N₄, Mo₄N₄ at 1.5 Å, Mo₄N₄ at 3.0 Å, which ranks 0.11 J/m² behind: electron barrier 2.74 eV, hole barrier 3.93 eV, dipole +2.95 eV and work of separation 1.36 J/m², with a bare work function of 4.00 eV for MoN and N–Li nearest across (its joined cell's furthest atom, of Li, moved 0.83 Å)", "in the same DFT with MoN ending in Mo₂N₂, Mo₄N₄ at 1.5 Å, Mo₄N₄ at 3.0 Å (the cut goes through a plane of Mo₄N₄, and leaves it partly filled, with Mo₂N₂), which ranks 0.32 J/m² behind: electron barrier 3.30 eV, hole barrier 3.37 eV, dipole +2.69 eV and work of separation 1.16 J/m², with a bare work function of 4.29 eV for MoN and N–Li nearest across (its joined cell's furthest atom, of Li, moved 0.46 Å)"], "bonding": "shortest distance across 1.87 Å (N–Li, the film's atom first); contacts within 1.17 times their covalent radii and 0.7 Å of both atoms' shortest: N–Li 14.8 per nm² at 1.87–2.09 Å, Mo–O 7.4 per nm² at 2.11–2.35 Å, Mo–Li 11.1 per nm² at 2.48–2.76 Å", "structure": {"cell_A": [[0.0, 5.591, 0.0], [-9.683, 0.0, 0.0], [0.0, 0.0, 44.8]], "symbols": "Li O Li Li O Li Li O Li Li O Li Li O Li Li O Li Li O Li Li O Li Li O Li Li O Li Li O Li Li O Li Li O Li Li O Li Li O Li Li O Li Li O Li Li O Li Li O Li Li O Li Li O Li Li O Li Li O Li Li O Li Li O Li Li O Li Li O Li Li O Li Li O Li Li O Li Li O Li Li O Li Li O Li Li O Li Li O Li Li O Li Li O Li Li O Li Li O Li Li O Li Li O Li Li O Li Mo Mo N N N N Mo Mo Mo Mo Mo Mo N N N N Mo Mo N N N N Mo Mo Mo Mo Mo Mo N N N N Mo Mo N N N N Mo Mo Mo Mo Mo Mo N N N N Mo Mo N N N N Mo Mo Mo Mo Mo Mo N N N N Mo Mo N N N N Mo Mo Mo Mo Mo Mo N N N N", "substrate_atoms": 126, "positions_from_the_learned_potential_A": [[-6.45, 1.86, 6.55], [-8.07, 2.79, 7.17], [-4.84, 0.93, 7.83], [-8.07, 2.79, 9.14], [-4.84, 0.93, 9.8], [-6.45, 1.86, 10.45], [-4.84, 0.93, 11.75], [-6.46, 1.86, 12.41], [-8.07, 2.8, 13.07], [-6.46, 1.86, 14.39], [-8.07, 2.8, 15.05], [-4.84, 0.93, 15.71], [-8.07, 2.8, 17.02], [-4.84, 0.93, 17.68], [-6.46, 1.86, 18.34], [-4.83, 0.92, 19.64], [-6.5, 1.89, 20.34], [-8.13, 2.89, 20.87], [-6.94, 1.66, 22.19], [-6.42, 5.55, 22.66], [-5.04, 1.1, 23.29], [-8.07, 4.66, 6.55], [-9.68, 5.59, 7.17], [-6.45, 3.73, 7.83], [-9.68, 5.59, 9.14], [-6.45, 3.73, 9.8], [-8.07, 4.66, 10.45], [-6.46, 3.73, 11.75], [-8.07, 4.66, 12.41], [0.0, 5.59, 13.07], [-8.07, 4.66, 14.39], [0.0, 5.59, 15.05], [-6.46, 3.73, 15.71], [0.0, 5.59, 17.02], [-6.46, 3.73, 17.68], [-8.07, 4.66, 18.34], [-6.45, 3.71, 19.61], [-8.1, 4.67, 20.31], [-9.62, 0.1, 20.86], [-8.11, 4.7, 22.47], [-8.1, 2.81, 23.14], [-6.4, 3.73, 23.65], [-3.23, 1.86, 6.55], [-4.84, 2.79, 7.17], [-1.61, 0.93, 7.83], [-4.84, 2.79, 9.14], [-1.61, 0.93, 9.8], [-3.23, 1.86, 10.45], [-1.61, 0.93, 11.75], [-3.23, 1.86, 12.41], [-4.84, 2.8, 13.07], [-3.23, 1.86, 14.39], [-4.84, 2.8, 15.05], [-1.61, 0.93, 15.71], [-4.84, 2.8, 17.02], [-1.61, 0.93, 17.68], [-3.23, 1.86, 18.34], [-1.62, 0.92, 19.61], [-3.26, 1.83, 20.32], [-4.89, 2.77, 20.97], [-3.2, 1.89, 22.27], [-3.42, 0.13, 23.13], [-1.68, 0.94, 23.64], [-4.84, 4.66, 6.55], [-6.45, 5.59, 7.17], [-3.22, 3.73, 7.83], [-6.46, 5.59, 9.14], [-3.22, 3.73, 9.8], [-4.84, 4.66, 10.45], [-3.23, 3.73, 11.75], [-4.84, 4.66, 12.41], [-6.46, 5.59, 13.07], [-4.84, 4.66, 14.39], [-6.46, 5.59, 15.05], [-3.23, 3.73, 15.71], [-6.46, 5.59, 17.02], [-3.23, 3.73, 17.68], [-4.84, 4.66, 18.34], [-3.24, 3.72, 19.64], [-4.81, 4.62, 20.32], [-6.46, 5.53, 20.86], [-4.87, 4.69, 22.27], [-4.65, 2.92, 23.13], [-3.03, 3.9, 23.29], [-9.68, 1.86, 6.55], [-1.61, 2.79, 7.17], [-8.06, 0.93, 7.83], [-1.61, 2.79, 9.14], [-8.06, 0.93, 9.8], [-9.68, 1.86, 10.45], [-8.07, 0.93, 11.75], [-0.0, 1.86, 12.41], [-1.61, 2.8, 13.07], [-0.0, 1.86, 14.39], [-1.61, 2.8, 15.05], [-8.07, 0.93, 15.71], [-1.61, 2.8, 17.02], [-8.07, 0.93, 17.68], [-0.0, 1.86, 18.34], [-8.06, 0.96, 19.61], [-9.65, 1.88, 20.31], [-1.61, 2.73, 20.86], [-9.64, 1.91, 22.48], [-9.65, 0.01, 23.14], [-6.9, 0.47, 24.24], [-1.61, 4.66, 6.55], [-3.23, 5.59, 7.17], [-9.68, 3.73, 7.83], [-3.23, 5.59, 9.14], [-9.68, 3.73, 9.8], [-1.61, 4.66, 10.45], [-0.0, 3.73, 11.75], [-1.61, 4.66, 12.41], [-3.23, 5.59, 13.07], [-1.61, 4.66, 14.39], [-3.23, 5.59, 15.05], [-0.0, 3.73, 15.71], [-3.23, 5.59, 17.02], [-0.0, 3.73, 17.68], [-1.61, 4.66, 18.34], [-0.01, 3.75, 19.61], [-1.57, 4.69, 20.34], [-3.18, 5.57, 20.97], [-1.13, 4.45, 22.18], [-1.65, 2.76, 22.66], [-1.17, 3.26, 24.24], [-1.56, 2.85, 38.07], [-6.41, 0.05, 38.06], [-4.88, 4.21, 38.25], [-3.05, 1.48, 38.24], [-0.04, 4.27, 38.25], [-7.9, 1.41, 38.24], [-6.35, 2.84, 38.01], [-1.52, 0.07, 38.01], [-8.81, 2.84, 37.08], [-8.83, 0.05, 36.77], [-3.97, 0.05, 37.07], [-3.99, 2.85, 36.78], [-5.58, 1.39, 36.77], [-2.36, 4.23, 36.79], [-0.74, 1.5, 36.77], [-7.21, 4.24, 36.79], [-6.34, 2.85, 35.39], [-1.5, 0.03, 35.39], [-9.59, 4.17, 35.4], [-8.04, 1.53, 35.38], [-4.74, 4.31, 35.4], [-3.2, 1.36, 35.38], [-1.58, 2.83, 35.25], [-6.42, 0.06, 35.25], [-3.93, 2.86, 34.03], [-4.1, 0.07, 33.84], [-8.76, 0.03, 34.02], [-8.94, 2.82, 33.83], [-0.79, 1.34, 33.88], [-7.19, 4.12, 33.9], [-5.64, 1.55, 33.88], [-2.35, 4.36, 33.91], [-1.56, 2.85, 32.6], [-6.41, 0.04, 32.59], [-4.78, 4.22, 32.45], [-3.22, 1.47, 32.46], [-9.62, 4.28, 32.45], [-8.06, 1.41, 32.44], [-6.41, 2.83, 32.29], [-1.58, 0.05, 32.3], [-8.74, 2.86, 31.03], [-8.98, 0.06, 30.95], [-3.86, 0.03, 31.02], [-4.11, 2.83, 30.95], [-5.62, 1.3, 30.98], [-2.34, 4.1, 30.99], [-0.81, 1.58, 30.99], [-7.21, 4.37, 30.99], [-6.42, 2.85, 29.68], [-1.57, 0.04, 29.67], [-9.63, 4.2, 29.54], [-8.07, 1.47, 29.53], [-4.78, 4.28, 29.55], [-3.22, 1.42, 29.53], [-1.59, 2.83, 29.38], [-6.44, 0.05, 29.38], [-3.9, 2.88, 28.13], [-4.13, 0.09, 28.06], [-8.75, 0.01, 28.13], [-8.97, 2.81, 28.05], [-0.82, 1.3, 28.07], [-7.21, 4.09, 28.09], [-5.67, 1.59, 28.07], [-2.36, 4.39, 28.08], [-1.6, 2.84, 26.77], [-6.44, 0.04, 26.77], [-4.8, 4.24, 26.62], [-3.25, 1.49, 26.6], [-9.63, 4.2, 26.57], [-8.11, 1.37, 26.57], [-6.46, 2.84, 26.44], [-1.6, 0.06, 26.44], [-8.59, 2.85, 25.16], [-9.16, 0.05, 25.13], [-3.86, 5.58, 25.29], [-4.22, 2.79, 25.26], [-5.58, 1.28, 25.26], [-2.49, 4.08, 25.28], [-0.73, 1.66, 25.26], [-7.33, 4.46, 25.27]], "relaxed_positions_A": [[-6.45, 1.86, 6.55], [-8.07, 2.79, 7.17], [-4.84, 0.93, 7.83], [-8.07, 2.79, 9.14], [-4.84, 0.93, 9.8], [-6.45, 1.86, 10.45], [-4.84, 0.93, 11.75], [-6.46, 1.86, 12.41], [-8.07, 2.8, 13.07], [-6.46, 1.86, 14.39], [-8.07, 2.8, 15.05], [-4.84, 0.93, 15.71], [-8.07, 2.8, 17.02], [-4.84, 0.93, 17.68], [-6.46, 1.86, 18.34], [-4.83, 0.92, 19.68], [-6.49, 1.89, 20.34], [-8.15, 2.9, 20.97], [-6.88, 1.68, 22.23], [-6.41, 5.55, 22.7], [-5.0, 1.08, 23.34], [-8.07, 4.66, 6.55], [-9.68, 5.59, 7.17], [-6.45, 3.73, 7.83], [-9.68, 5.59, 9.14], [-6.45, 3.73, 9.8], [-8.07, 4.66, 10.45], [-6.46, 3.73, 11.75], [-8.07, 4.66, 12.41], [0.0, 5.59, 13.07], [-8.07, 4.66, 14.39], [0.0, 5.59, 15.05], [-6.46, 3.73, 15.71], [0.0, 5.59, 17.02], [-6.46, 3.73, 17.68], [-8.07, 4.66, 18.34], [-6.46, 3.7, 19.65], [-8.1, 4.68, 20.29], [-9.6, 0.1, 20.95], [-8.12, 4.69, 22.57], [-8.06, 2.81, 23.15], [-6.4, 3.74, 23.69], [-3.23, 1.86, 6.55], [-4.84, 2.79, 7.17], [-1.61, 0.93, 7.83], [-4.84, 2.79, 9.14], [-1.61, 0.93, 9.8], [-3.23, 1.86, 10.45], [-1.61, 0.93, 11.75], [-3.23, 1.86, 12.41], [-4.84, 2.8, 13.07], [-3.23, 1.86, 14.39], [-4.84, 2.8, 15.05], [-1.61, 0.93, 15.71], [-4.84, 2.8, 17.02], [-1.61, 0.93, 17.68], [-3.23, 1.86, 18.34], [-1.61, 0.91, 19.65], [-3.25, 1.84, 20.31], [-4.89, 2.78, 21.01], [-3.2, 1.9, 22.29], [-3.38, 0.12, 23.09], [-1.69, 0.95, 23.69], [-4.84, 4.66, 6.55], [-6.45, 5.59, 7.17], [-3.22, 3.73, 7.83], [-6.46, 5.59, 9.14], [-3.22, 3.73, 9.8], [-4.84, 4.66, 10.45], [-3.23, 3.73, 11.75], [-4.84, 4.66, 12.41], [-6.46, 5.59, 13.07], [-4.84, 4.66, 14.39], [-6.46, 5.59, 15.05], [-3.23, 3.73, 15.71], [-6.46, 5.59, 17.02], [-3.23, 3.73, 17.68], [-4.84, 4.66, 18.34], [-3.24, 3.72, 19.68], [-4.82, 4.63, 20.31], [-6.48, 5.52, 20.89], [-4.86, 4.69, 22.3], [-4.67, 2.92, 23.15], [-3.05, 3.9, 23.35], [-9.68, 1.86, 6.55], [-1.61, 2.79, 7.17], [-8.06, 0.93, 7.83], [-1.61, 2.79, 9.14], [-8.06, 0.93, 9.8], [-9.68, 1.86, 10.45], [-8.07, 0.93, 11.75], [0.0, 1.86, 12.41], [-1.61, 2.8, 13.07], [0.0, 1.86, 14.39], [-1.61, 2.8, 15.05], [-8.07, 0.93, 15.71], [-1.61, 2.8, 17.02], [-8.07, 0.93, 17.68], [0.0, 1.86, 18.34], [-8.06, 0.97, 19.64], [-9.65, 1.88, 20.29], [-1.59, 2.73, 20.9], [-9.62, 1.91, 22.59], [-9.68, 0.01, 23.17], [-6.91, 0.48, 24.28], [-1.61, 4.66, 6.55], [-3.23, 5.59, 7.17], [-9.68, 3.73, 7.83], [-3.23, 5.59, 9.14], [-9.68, 3.73, 9.8], [-1.61, 4.66, 10.45], [0.0, 3.73, 11.75], [-1.61, 4.66, 12.41], [-3.23, 5.59, 13.07], [-1.61, 4.66, 14.39], [-3.23, 5.59, 15.05], [0.0, 3.73, 15.71], [-3.23, 5.59, 17.02], [0.0, 3.73, 17.68], [-1.61, 4.66, 18.34], [-0.0, 3.76, 19.64], [-1.57, 4.69, 20.33], [-3.18, 5.58, 21.03], [-1.21, 4.5, 22.23], [-1.65, 2.77, 22.7], [-1.16, 3.28, 24.29], [-1.58, 2.82, 38.15], [-6.44, 0.01, 38.14], [-4.91, 4.18, 38.34], [-3.08, 1.45, 38.33], [-0.06, 4.24, 38.34], [-7.92, 1.38, 38.32], [-6.38, 2.81, 38.1], [-1.55, 0.03, 38.1], [-8.84, 2.81, 37.16], [-8.86, 0.02, 36.86], [-3.99, 0.02, 37.16], [-4.02, 2.82, 36.86], [-5.61, 1.36, 36.85], [-2.39, 4.2, 36.87], [-0.77, 1.47, 36.85], [-7.23, 4.21, 36.87], [-6.36, 2.82, 35.47], [-1.53, 0.0, 35.47], [-9.61, 4.14, 35.48], [-8.07, 1.5, 35.46], [-4.77, 4.28, 35.48], [-3.23, 1.33, 35.47], [-1.61, 2.8, 35.34], [-6.45, 0.03, 35.33], [-3.95, 2.83, 34.11], [-4.12, 0.04, 33.93], [-8.79, -0.01, 34.11], [-8.96, 2.79, 33.92], [-0.82, 1.31, 33.97], [-7.22, 4.09, 33.98], [-5.66, 1.52, 33.96], [-2.38, 4.33, 33.99], [-1.59, 2.82, 32.68], [-6.43, 0.01, 32.68], [-4.8, 4.18, 32.53], [-3.25, 1.44, 32.54], [-9.64, 4.25, 32.54], [-8.09, 1.38, 32.52], [-6.44, 2.8, 32.38], [-1.6, 0.02, 32.39], [-8.76, 2.82, 31.11], [-9.01, 0.03, 31.04], [-3.89, 0.0, 31.1], [-4.13, 2.8, 31.03], [-5.65, 1.27, 31.07], [-2.37, 4.07, 31.07], [-0.83, 1.55, 31.07], [-7.23, 4.34, 31.08], [-6.44, 2.82, 29.77], [-1.61, 0.01, 29.77], [-9.65, 4.17, 29.64], [-8.08, 1.43, 29.63], [-4.8, 4.25, 29.65], [-3.23, 1.4, 29.63], [-1.6, 2.81, 29.45], [-6.45, 0.02, 29.45], [-3.94, 2.82, 28.23], [-4.13, 0.04, 28.15], [-8.78, 0.01, 28.22], [-8.98, 2.8, 28.13], [-0.83, 1.28, 28.16], [-7.23, 4.08, 28.17], [-5.68, 1.55, 28.17], [-2.38, 4.34, 28.17], [-1.62, 2.81, 26.85], [-6.46, 0.02, 26.84], [-4.8, 4.24, 26.73], [-3.27, 1.47, 26.73], [-9.62, 4.15, 26.67], [-8.13, 1.35, 26.69], [-6.45, 2.83, 26.54], [-1.62, 0.02, 26.53], [-8.59, 2.81, 25.25], [-9.17, 0.03, 25.22], [-3.87, 5.58, 25.39], [-4.22, 2.78, 25.34], [-5.59, 1.28, 25.34], [-2.5, 4.07, 25.34], [-0.76, 1.61, 25.34], [-7.33, 4.42, 25.33]], "largest_force_eV_per_A": 0.018}, "notes_on_the_results": {"warnings": ["The joined cell has rearranged, moving an atom of Li in Li₂O by 1.4 Å, and another search could end elsewhere.", "The crystals have begun to react or mix, and the values include that. These atoms have lost at least half of their shortest bonds to their own crystal, and are bonded to the other: 2 Li of Li₂O (from O to N)."]}, "run_times": ["structure search with the learned potential PET-MAD and D3 (206 atoms): 886 s on 16 vCPUs (AMD EPYC).", "r²SCAN+rVV10 potentials and edges of a bulk crystal in our DFT code (3 atoms): 4 s on 16 vCPUs (AMD EPYC).", "HSE06 band edges of a bulk crystal in our DFT code (3 atoms): 4 s on 16 vCPUs (AMD EPYC).", "r²SCAN+rVV10 relaxation of a slab in our DFT code, 3 runs (206 atoms): 1,306 to 4,457 s each on 16 vCPUs (Intel Xeon).", "r²SCAN+rVV10 relaxation of a slab in our DFT code, 6 runs (80 to 206 atoms): 35 to 1,201 s each on 16 vCPUs (AMD EPYC, Intel Xeon).", "r²SCAN+rVV10 single point of a slab in our DFT code, 7 runs (80 to 206 atoms): 60 to 1,093 s each on 16 vCPUs (AMD EPYC, Intel Xeon)."]}